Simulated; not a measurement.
{"formula": "Ni6In2C", "space_group": "Fm-3m", "property": "Bader charges", "method": {"name": "r²SCAN, with Bader's analysis of the density", "program": "our DFT code", "known_error": "In our tests on over 100 crystals, our DFT code's and VASP's mean charges of an element differed by 0.01 e in the median, and by about 0.3 e at most, in perchlorates, where our DFT code's match a calculation with all the electrons."}, "notes": ["A Bader charge is not an oxidation state: in a salt it's usually smaller, and in an alloy it also counts how the atoms share the space.", "Our own script averages the atoms' charges, and gives any maximum of the density on a bond between two like atoms of a non-metal or metalloid to those atoms.", "Electrons between the atoms, as in an electride, count as an atom's unless the density has a maximum there."], "caution": "The crystal's structure or ground state is in some doubt; see the notes after the results.", "values": {"mean_charges_e": {"Ni": -0.03, "In": 0.55, "C": -0.93}, "mean_basin_volumes_Å3": {"Ni": 11.5, "In": 14.7, "C": 7.8}}, "structure": {"cell": {"a": 7.519}, "sites": [["Ni", "24e", 0.2523, 0, 0], ["In", "8c", 0.25, 0.25, 0.25], ["C", "4a", 0, 0, 0]], "relaxed_in": "r²SCAN", "starting_structure": "a guess, made by putting other elements into another crystal's structure, and relaxing or resizing it with learned potentials"}, "ground_state": {"method": "r²SCAN", "program": "our DFT code", "energy_above_hull_meV_per_atom": 0, "magnetic_order": "none"}, "notes_on_the_results": {"notes": ["The remaining notes are on the crystal's structure and ground state.", "Learned potentials relaxed some other structures of this formula and put them higher, and DFT didn't calculate them, so one may still be lower."]}, "run_times": {"this_property": ["Our DFT code, r²SCAN single point with Bader charges (9 atoms, 1,024 k-points): 23 s on 4 vCPUs (AMD EPYC)."]}}